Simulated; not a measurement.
{"material": "P6/mmm TiB₂(10-12) on C2/m Lu₂Si₂O₇(110)", "family": "metals on semiconductors and insulators", "design": {"substrate": "Lu2Si2O7", "film": "TiB2", "fit": 1}, "method": "One abrupt interface between two stoichiometric slabs in vacuum, at 0 K, with the film strained to the substrate. Indices are on the axes of each space group's standard setting. Each crystal was relaxed beforehand in r²SCAN+rVV10 in VASP. The learned potential PET-MAD ranked its faces and endings, and with D3 chose the arrangement, and but for magnetic metals and some other magnets set the film's thinning and inner displacements and each slab's far face, which DFT holds as they are. r²SCAN+rVV10 in our DFT code (PAW, 480 eV, dipole correction) relaxed up to 6 Å on each side of the interface, and the same atoms of each slab alone, for up to three pairs of endings. The values are those of the pair with the highest work of separation less the cost of its two cuts, which is the potential's less what the bare slabs gain in DFT. Band edges are those of the unstrained bulk crystals in HSE06, plus any spin–orbit shift from r²SCAN in VASP, lined up by the atoms' potentials in each slab's middle, and followed to the interface along any field there.", "check_against_measurements": {"summary": "The barriers were compared with published measurements on 249 pairs, whatever face was measured and with a pair's two barriers related by its measured gap, and were 0.45 eV off for electrons and 0.53 for holes (root mean square), with the largest misses on wide gaps. Their differences between two substrates under one metal beat predicting none, though for electrons only narrowly without the gaps of over 5 eV, but those between two metals on one substrate didn't: they were 0.44 eV off against 0.38, though 70% of those measured at 0.2 eV or more had the right sign. The works were compared with those of 62 pairs, mostly from liquid drops on ceramics or glass and then raised by 28% (the median by which the solid metals' calculated surface energies exceed their liquids' measured surface tensions), and were 0.76 J/m² too high on average, most of all on nitrides, SiC and diamond, and their differences were worse than predicting none (1.04 against 0.54 J/m²). The dipole is unchecked. Where two metals' barriers were calculated to differ by 0.65 eV or more, the measured difference was typically a third of that, so a ranking of metals is the calculation's, and may not hold in real contacts. The 25 electron barriers that were calculated at 0.6 eV or less, with 1.5 eV or more for holes, were 0.5 eV too low on average. About a fifth of the library was added after this comparison: most of its magnets, ordered alloys and semimetals, every crystal of over 24 atoms, and those with Pr, Nd or a noble gas. Eleven electron barriers with those metals, seven of them Cr's, were then 0.77 eV off, or 0.43 without Cr on BN, which was 2.2 eV too low. Three more were stopped unfinished.", "properties": {"electron barrier": {"bar": "missed, with an error in a change of substrate of 0.63 eV, against a bar of 0.40 and 1.31 for predicting no change", "least_change_taken_as_resolved": "0.65 eV"}, "hole barrier": {"bar": "missed, with an error in a change of substrate of 0.80 eV, against a bar of 0.40 and 1.71 for predicting no change", "least_change_taken_as_resolved": "0.8 eV"}}, "failed": {"a barrier's change between two metals on one substrate": "an error of 0.44 eV, against a bar of 0.40 and 0.38 for predicting no change", "work of separation": "an error in a change of 1.04 J/m², against a bar of 0.45 and 0.54 for predicting no change"}}, "known_limit": "Against measurements of liquid metals on crystals with a gap, this method's works of separation did worse than predicting no change. They are those of ideal, clean faces, and can be many times the measured ones, above all on diamond, SiC and nitrides. Where our DFT code holds a lanthanide's 4f shell in the core, it uses pslibrary's PAW files with an added f projector. That projector was set by agreement with VASP, so a repeat in VASP isn't wholly independent.", "warnings": ["The 4f electrons of Lu are held in the core, as for a trivalent atom, by pslibrary's PAW files with an added f projector that was set by agreement with VASP.", "Nothing tests how far the two crystals would react in time, or whether this interface could be grown. Other faces, endings or oxygen contents can give very different values."], "caution": "Some of these results are doubtful; see the notes after them.", "substrate": {"formula": "Lu2Si2O7", "space_group": "C2/m", "lattice_lengths_A": [6.701, 8.735, 4.699], "face": "(110)", "cells_in_the_ending": 1, "outer_planes_before_relaxing": "O₂, Lu at 0.4 Å, Si at 0.9 Å, O at 1.6 Å", "on_the_relaxed_bare_face": "each element's outermost atom lies at a depth of 0.0 Å for O, 0.6 Å for Lu and 0.9 Å for Si", "hse06_gap_eV": 6.72, "r2scan_rvv10_gap_without_spin_orbit_coupling_eV": 5.47, "spin_orbit_coupling_included": true, "bare_ionisation_energy_eV": 8.27, "bare_electron_affinity_eV": 1.55}, "film": {"formula": "TiB2", "space_group": "P6/mmm", "lattice_lengths_A": [3.026, 3.026, 3.219], "face": "(10-12)", "cells_in_the_ending": 1, "outer_planes_before_relaxing": "Ti, B at 0.5 Å, B at 0.9 Å, Ti at 1.4 Å", "on_the_relaxed_bare_face": "each element's outermost atom lies at a depth of 0.0 Å for Ti and 0.4 Å for B", "note": "The lattice lengths are the unstrained crystal's, and the bare levels the strained film's.", "bare_work_function_eV": 3.45}, "fit": "4 cells of TiB₂(10-12) on 3 of Lu₂Si₂O₇(110), with [4-2-2-3] along [1-12], in 77.0 Å² and 228 atoms; the film is strained by +4.8% and −1.3% in the plane and −0.1% along its normal", "values": {"electron_barrier_eV": 1.98, "hole_barrier_eV": 4.75, "work_of_separation_J_per_m2": 1.79, "shortest_distance_across_A": 1.95, "interface_dipole_eV": -0.07}, "standard_errors": {}, "definitions": {"electron_barrier_eV": "The substrate's conduction edge less the Fermi level.", "hole_barrier_eV": "The Fermi level less the substrate's valence edge.", "work_of_separation_J_per_m2": "The energy to part the interface into two relaxed slabs, with the film still strained.", "shortest_distance_across_A": "The shortest distance between an atom of the substrate and one of the film.", "interface_dipole_eV": "How far joining raises the film's levels against the substrate's, from where a common vacuum level puts them."}, "search": ["the learned potential PET-MAD, with D3's dispersion, relaxed 32 placings of 2 pairs of endings, and has a work of separation of 1.91 J/m² for this one", "Lu₂Si₂O₇ ends, before relaxing and in one cell of its face, in O₂, Lu at 0.4 Å, Si at 0.9 Å, O at 1.6 Å", "TiB₂ ends, before relaxing and in one cell of its face, in Ti, B at 0.5 Å, B at 0.9 Å, Ti at 1.4 Å"], "other_endings": ["in the same DFT with TiB₂ ending in B, B at 0.5 Å, Ti at 0.9 Å, B at 1.4 Å, which ranks 0.88 J/m² behind: electron barrier 2.12 eV, hole barrier 4.61 eV, dipole +1.48 eV and work of separation 0.93 J/m², with a bare work function of 5.14 eV for TiB₂ and B–O nearest across (its joined cell's furthest atom, of O, moved 1.23 Å; less sure, for a rearranged joined cell)"], "bonding": "shortest distance across 1.95 Å (Ti–O, the film's atom first); contacts within 1.17 times their covalent radii and 0.7 Å of both atoms' shortest: Ti–O 6.5 per nm² at 1.95–2.63 Å, B–Lu 6.5 per nm² at 2.59–3.14 Å", "structure": {"cell_A": [[3.995, 5.46, 0.0], [-10.103, 5.46, 0.0], [0.0, 0.0, 44.8]], "symbols": "O O Lu Si O O O Si Lu O O O O Lu Si O O O Si Lu O O O O Lu Si O O O Si Lu O O O O Lu Si O O O Si Lu O O O O Lu Si O O O Si Lu O O O O Lu Si O O O Si Lu O O O O Lu Si O O O Si Lu O O O O Lu Si O O O Si Lu O O O O Lu Si O O O Si Lu O O O O Lu Si O O O Si Lu O O O O Lu Si O O O Si Lu O O O O Lu Si O O O Si Lu O O B B Ti B B Ti B B Ti B B Ti B B Ti B B Ti B B Ti B B Ti B B Ti B B Ti B B Ti B B Ti B B Ti B B Ti B B Ti B B Ti B B Ti B B Ti B B Ti B B Ti B B Ti B B Ti B B Ti B B Ti B B Ti B B Ti B B Ti B B Ti B B Ti B B Ti B B Ti B B Ti", "substrate_atoms": 132, "positions_from_the_learned_potential_A": [[-2.65, 5.82, 6.82], [-5.8, 8.14, 6.56], [-4.3, 9.46, 7.22], [-1.94, 7.11, 7.48], [-3.06, 8.09, 8.24], [-0.98, 6.58, 8.73], [-4.99, 9.81, 9.17], [-5.16, 5.54, 9.86], [-3.55, 8.45, 10.33], [-6.41, 4.87, 10.66], [-4.26, 6.46, 10.86], [-2.12, 7.72, 11.94], [-4.69, 9.38, 11.96], [-2.82, 5.71, 12.38], [-5.19, 3.27, 12.83], [-6.12, 4.41, 13.55], [-5.17, 7.86, 13.99], [-3.51, 5.86, 14.43], [-4.44, 6.99, 15.15], [-6.81, 4.55, 15.6], [-0.95, 6.34, 16.02], [-3.51, 8.0, 16.03], [-5.41, 3.79, 17.18], [-7.98, 5.45, 17.2], [-2.11, 7.24, 17.62], [-5.19, 10.26, 18.07], [-5.41, 5.93, 18.79], [-4.46, 9.39, 19.23], [-2.81, 7.39, 19.67], [-3.73, 8.52, 20.39], [-1.41, 6.08, 20.84], [-4.94, 7.87, 21.26], [-6.8, 4.07, 21.28], [-9.29, 5.38, 22.04], [-2.51, 6.93, 22.57], [-5.36, 3.32, 22.92], [-3.69, 6.09, 23.29], [-4.59, 7.12, 24.15], [-8.19, 4.8, 23.95], [-5.99, 3.97, 25.09], [-7.43, 4.69, 25.4], [-5.63, 7.39, 25.95], [-4.4, 9.18, 26.26], [-2.04, 6.23, 26.08], [-7.35, 5.82, 6.82], [-0.39, 2.68, 6.56], [1.1, 4.0, 7.22], [-6.64, 7.11, 7.48], [-7.76, 8.09, 8.24], [-5.68, 6.58, 8.73], [0.41, 4.35, 9.17], [-9.86, 5.54, 9.86], [1.86, 2.99, 10.33], [2.99, 4.87, 10.66], [-8.96, 6.46, 10.86], [-6.82, 7.72, 11.94], [0.72, 3.92, 11.96], [-7.52, 5.71, 12.38], [-5.89, 8.73, 12.83], [-6.82, 9.87, 13.55], [0.24, 2.4, 13.99], [-8.21, 5.86, 14.43], [0.96, 1.53, 15.15], [2.59, 4.55, 15.6], [-5.65, 6.34, 16.02], [-8.21, 8.0, 16.03], [-6.12, 9.25, 17.18], [1.42, 5.45, 17.2], [-6.81, 7.24, 17.62], [0.21, 4.8, 18.07], [-0.01, 0.48, 18.79], [0.94, 3.93, 19.23], [-7.51, 7.39, 19.67], [1.67, 3.06, 20.39], [-6.11, 6.08, 20.84], [0.46, 2.41, 21.26], [2.6, 4.07, 21.28], [0.0, 5.33, 22.73], [-7.11, 6.91, 22.59], [-5.96, 8.87, 22.8], [-8.47, 6.25, 23.14], [0.84, 1.96, 23.94], [1.55, 5.46, 24.96], [-6.79, 9.05, 24.81], [2.91, 4.91, 25.68], [1.03, 2.53, 26.1], [2.82, 4.17, 27.14], [-7.37, 6.26, 25.8], [2.05, 5.82, 6.82], [-1.1, 8.14, 6.56], [-3.6, 4.0, 7.22], [-1.24, 1.65, 7.48], [-2.35, 2.63, 8.24], [-0.28, 1.12, 8.73], [-4.29, 4.35, 9.17], [-0.46, 5.54, 9.86], [-2.84, 2.99, 10.33], [-1.71, 4.87, 10.66], [0.44, 6.46, 10.86], [-1.42, 2.26, 11.94], [-3.98, 3.92, 11.96], [1.88, 5.71, 12.38], [-0.49, 3.27, 12.83], [-1.42, 4.41, 13.55], [-0.47, 7.86, 13.99], [1.19, 5.86, 14.43], [0.26, 6.99, 15.15], [-2.11, 4.55, 15.6], [-0.24, 0.88, 16.02], [-2.81, 2.54, 16.03], [-0.71, 3.79, 17.18], [-3.28, 5.45, 17.2], [-1.41, 1.78, 17.62], [-4.49, 4.8, 18.07], [-0.71, 5.93, 18.79], [-3.76, 3.93, 19.23], [-2.1, 1.93, 19.67], [-3.03, 3.06, 20.39], [-0.7, 0.62, 20.84], [-4.24, 2.41, 21.26], [-2.1, 4.07, 21.28], [-4.63, 5.26, 22.27], [-1.84, 1.43, 22.76], [-0.69, 3.29, 22.98], [0.92, 6.31, 23.65], [0.0, 7.52, 24.3], [-3.0, 4.83, 24.13], [-0.88, 3.72, 25.29], [-2.16, 4.7, 25.54], [-0.85, 8.02, 26.32], [-3.07, 3.98, 26.73], [-0.11, 0.69, 26.07], [2.25, 5.14, 38.24], [-6.41, 9.58, 37.95], [1.74, 3.12, 37.56], [-0.42, 2.07, 37.14], [-9.09, 6.5, 36.72], [-5.61, 8.22, 36.16], [0.83, 4.44, 35.74], [2.27, 3.41, 35.29], [0.18, 2.38, 34.84], [-6.5, 9.54, 34.37], [-5.06, 8.5, 33.92], [-7.16, 7.47, 33.47], [-0.68, 3.7, 33.01], [0.75, 2.66, 32.55], [-5.93, 9.82, 32.09], [2.07, 3.32, 31.62], [-6.59, 7.76, 31.17], [-8.71, 6.73, 30.73], [3.3, 5.66, 30.26], [-0.79, 1.91, 29.81], [2.62, 3.63, 29.28], [0.55, 2.6, 28.79], [-8.15, 7.02, 28.5], [-0.06, 0.46, 28.1], [-3.27, 2.41, 38.24], [-1.83, 1.39, 37.95], [0.21, 5.84, 37.56], [-1.95, 4.8, 37.14], [-0.51, 3.77, 36.72], [2.97, 5.49, 36.16], [-0.7, 7.17, 35.74], [0.74, 6.14, 35.29], [-1.34, 5.11, 34.84], [-1.91, 1.35, 34.37], [-0.48, 0.31, 33.92], [1.41, 4.74, 33.47], [-2.21, 6.43, 33.02], [-0.78, 5.39, 32.57], [-1.35, 1.63, 32.09], [0.55, 6.05, 31.65], [1.98, 5.01, 31.19], [-0.13, 3.98, 30.75], [-2.22, 2.96, 30.28], [-2.31, 4.67, 29.82], [1.1, 6.36, 29.42], [-0.93, 5.34, 28.86], [0.38, 4.29, 28.52], [-1.62, 3.27, 28.11], [-4.8, 5.14, 38.24], [-3.35, 4.12, 37.95], [-5.31, 3.12, 37.56], [-3.47, 7.53, 37.14], [-2.04, 6.5, 36.72], [-2.55, 2.76, 36.16], [-6.22, 4.44, 35.74], [-4.78, 3.41, 35.29], [-2.87, 7.84, 34.84], [-3.44, 4.08, 34.37], [-2.01, 3.04, 33.92], [-0.11, 7.47, 33.47], [-3.74, 9.17, 33.01], [-2.31, 8.13, 32.57], [-2.87, 4.37, 32.1], [-4.97, 3.34, 31.65], [-3.53, 2.29, 31.22], [-1.63, 6.72, 30.77], [-3.72, 5.7, 30.26], [-3.78, 7.38, 29.85], [-4.39, 3.63, 29.47], [-2.38, 8.09, 28.86], [-0.99, 7.06, 28.63], [-3.01, 6.03, 28.02], [-6.33, 7.87, 38.24], [-4.88, 6.85, 37.95], [-6.84, 5.84, 37.56], [-5.0, 10.26, 37.14], [-3.57, 9.23, 36.72], [-4.08, 5.49, 36.16], [-7.75, 7.17, 35.74], [-6.31, 6.14, 35.29], [-8.39, 5.11, 34.84], [-4.97, 6.81, 34.37], [-3.54, 5.77, 33.92], [-5.64, 4.74, 33.47], [-9.26, 6.43, 33.0], [-7.83, 5.4, 32.56], [-4.39, 7.1, 32.1], [-6.49, 6.07, 31.63], [-5.06, 5.05, 31.21], [-7.15, 4.0, 30.77], [-5.25, 8.42, 30.27], [-5.33, 10.1, 29.82], [-5.88, 6.39, 29.34], [-7.95, 5.36, 28.89], [-6.49, 4.34, 28.58], [-4.4, 8.75, 28.16]], "relaxed_positions_A": [[-2.65, 5.82, 6.82], [-5.8, 8.14, 6.56], [-4.3, 9.46, 7.22], [-1.94, 7.11, 7.48], [-3.06, 8.09, 8.24], [-0.98, 6.58, 8.73], [-4.99, 9.81, 9.17], [-5.16, 5.54, 9.86], [-3.55, 8.45, 10.33], [-6.41, 4.87, 10.66], [-4.26, 6.46, 10.86], [-2.12, 7.72, 11.94], [-4.69, 9.38, 11.96], [-2.82, 5.71, 12.38], [-5.19, 3.27, 12.83], [-6.12, 4.41, 13.55], [-5.17, 7.86, 13.99], [-3.51, 5.86, 14.43], [-4.44, 6.99, 15.15], [-6.81, 4.55, 15.6], [-0.95, 6.34, 16.02], [-3.51, 8.0, 16.03], [-5.41, 3.79, 17.18], [-7.98, 5.45, 17.2], [-2.11, 7.24, 17.62], [-5.19, 10.26, 18.07], [-5.41, 5.93, 18.79], [-4.46, 9.39, 19.23], [-2.81, 7.39, 19.67], [-3.73, 8.52, 20.39], [-1.41, 6.08, 20.84], [-4.94, 7.87, 21.26], [-6.8, 4.07, 21.28], [-9.31, 5.37, 22.03], [-2.57, 6.95, 22.57], [-5.43, 3.34, 22.93], [-3.8, 6.18, 23.33], [-4.74, 7.22, 24.15], [-7.94, 4.79, 23.87], [-5.96, 3.88, 25.15], [-7.37, 4.68, 25.41], [-5.94, 7.74, 25.87], [-4.37, 9.2, 26.31], [-1.98, 6.13, 26.17], [-7.35, 5.82, 6.82], [-0.39, 2.68, 6.56], [1.1, 4.0, 7.22], [-6.64, 7.11, 7.48], [-7.76, 8.09, 8.24], [-5.68, 6.58, 8.73], [0.41, 4.35, 9.17], [-9.86, 5.54, 9.86], [1.86, 2.99, 10.33], [2.99, 4.87, 10.66], [-8.96, 6.46, 10.86], [-6.82, 7.72, 11.94], [0.72, 3.92, 11.96], [-7.52, 5.71, 12.38], [-5.89, 8.73, 12.83], [-6.82, 9.87, 13.55], [0.24, 2.4, 13.99], [-8.21, 5.86, 14.43], [0.96, 1.53, 15.15], [2.59, 4.55, 15.6], [-5.65, 6.34, 16.02], [-8.21, 8.0, 16.03], [-6.12, 9.25, 17.18], [1.42, 5.45, 17.2], [-6.81, 7.24, 17.62], [0.21, 4.8, 18.07], [-0.01, 0.48, 18.79], [0.94, 3.93, 19.23], [-7.51, 7.39, 19.67], [1.67, 3.06, 20.39], [-6.11, 6.08, 20.84], [0.46, 2.41, 21.26], [2.6, 4.07, 21.28], [-0.04, 5.35, 22.55], [-7.16, 6.97, 22.52], [-5.97, 8.85, 22.72], [-8.44, 6.2, 23.13], [0.79, 1.85, 23.97], [1.41, 5.5, 24.79], [-6.45, 9.56, 24.56], [2.71, 4.92, 25.55], [0.75, 2.42, 26.06], [2.41, 3.65, 26.52], [-7.4, 6.25, 25.82], [2.05, 5.82, 6.82], [-1.1, 8.14, 6.56], [-3.6, 4.0, 7.22], [-1.24, 1.65, 7.48], [-2.35, 2.63, 8.24], [-0.28, 1.12, 8.73], [-4.29, 4.35, 9.17], [-0.46, 5.54, 9.86], [-2.84, 2.99, 10.33], [-1.71, 4.87, 10.66], [0.44, 6.46, 10.86], [-1.42, 2.26, 11.94], [-3.98, 3.92, 11.96], [1.88, 5.71, 12.38], [-0.49, 3.27, 12.83], [-1.42, 4.41, 13.55], [-0.47, 7.86, 13.99], [1.19, 5.86, 14.43], [0.26, 6.99, 15.15], [-2.11, 4.55, 15.6], [-0.24, 0.88, 16.02], [-2.81, 2.54, 16.03], [-0.71, 3.79, 17.18], [-3.28, 5.45, 17.2], [-1.41, 1.78, 17.62], [-4.49, 4.8, 18.07], [-0.71, 5.93, 18.79], [-3.76, 3.93, 19.23], [-2.1, 1.93, 19.67], [-3.03, 3.06, 20.39], [-0.7, 0.62, 20.84], [-4.24, 2.41, 21.26], [-2.1, 4.07, 21.28], [-4.71, 5.29, 22.31], [-1.87, 1.48, 22.65], [-0.68, 3.29, 22.9], [0.84, 6.36, 23.49], [-0.07, 7.53, 24.19], [-3.13, 4.91, 24.2], [-0.9, 3.74, 25.07], [-2.18, 4.66, 25.51], [-0.8, 7.96, 26.29], [-2.95, 3.78, 26.68], [-0.5, 0.64, 26.34], [2.29, 5.08, 38.33], [-6.36, 9.53, 38.05], [1.78, 3.06, 37.66], [-0.37, 2.02, 37.24], [-9.04, 6.45, 36.82], [-5.56, 8.17, 36.26], [0.87, 4.39, 35.84], [2.32, 3.36, 35.39], [0.23, 2.33, 34.94], [-6.45, 9.48, 34.47], [-5.02, 8.45, 34.02], [-7.12, 7.42, 33.57], [-0.63, 3.65, 33.1], [0.8, 2.62, 32.65], [-5.88, 9.77, 32.19], [2.14, 3.28, 31.72], [-6.53, 7.72, 31.26], [-8.63, 6.68, 30.84], [3.37, 5.63, 30.36], [-0.74, 1.87, 29.88], [2.69, 3.56, 29.44], [0.62, 2.57, 28.87], [-8.11, 6.98, 28.62], [0.05, 0.45, 28.23], [-3.23, 2.35, 38.33], [-1.78, 1.34, 38.05], [0.25, 5.79, 37.66], [-1.9, 4.75, 37.24], [-0.47, 3.72, 36.82], [3.01, 5.44, 36.26], [-0.65, 7.12, 35.84], [0.79, 6.09, 35.39], [-1.3, 5.06, 34.94], [-1.87, 1.29, 34.47], [-0.44, 0.26, 34.02], [1.46, 4.69, 33.57], [-2.15, 6.38, 33.11], [-0.73, 5.35, 32.66], [-1.29, 1.58, 32.19], [0.61, 6.01, 31.75], [2.04, 4.97, 31.28], [-0.07, 3.95, 30.84], [-2.15, 2.91, 30.37], [-2.24, 4.63, 29.91], [1.16, 6.3, 29.53], [-0.85, 5.3, 28.98], [0.46, 4.26, 28.59], [-1.59, 3.27, 28.22], [-4.75, 5.08, 38.33], [-3.31, 4.07, 38.05], [-5.27, 3.06, 37.66], [-3.43, 7.48, 37.24], [-1.99, 6.45, 36.82], [-2.51, 2.71, 36.26], [-6.17, 4.39, 35.84], [-4.73, 3.36, 35.39], [-2.82, 7.79, 34.94], [-3.4, 4.02, 34.47], [-1.96, 2.99, 34.02], [-0.07, 7.42, 33.57], [-3.68, 9.12, 33.1], [-2.25, 8.08, 32.67], [-2.82, 4.32, 32.2], [-4.91, 3.29, 31.76], [-3.48, 2.25, 31.31], [-1.57, 6.68, 30.86], [-3.66, 5.66, 30.34], [-3.72, 7.34, 29.9], [-4.33, 3.59, 29.58], [-2.31, 8.06, 28.94], [-0.93, 7.02, 28.7], [-2.87, 5.99, 28.11], [-6.28, 7.81, 38.33], [-4.84, 6.8, 38.05], [-6.8, 5.79, 37.66], [-4.95, 10.21, 37.24], [-3.52, 9.18, 36.82], [-4.04, 5.44, 36.26], [-7.7, 7.12, 35.84], [-6.26, 6.09, 35.39], [-8.35, 5.06, 34.94], [-4.92, 6.75, 34.47], [-3.49, 5.72, 34.02], [-5.59, 4.69, 33.57], [-9.2, 6.38, 33.1], [-7.77, 5.35, 32.65], [-4.33, 7.05, 32.19], [-6.43, 6.03, 31.73], [-5.0, 5.0, 31.29], [-7.08, 3.96, 30.86], [-5.17, 8.37, 30.35], [-5.27, 10.05, 29.9], [-5.82, 6.34, 29.43], [-7.87, 5.33, 29.0], [-6.42, 4.3, 28.68], [-4.33, 8.75, 28.2]], "largest_force_eV_per_A": 0.069}, "notes_on_the_results": {"warnings": ["The joined cell has rearranged, moving an atom of O in Lu₂Si₂O₇ by 1.6 Å, and another search could end elsewhere."]}, "run_times": ["structure search with the learned potential PET-MAD and D3 (228 atoms): 592 s on 16 vCPUs (AMD EPYC).", "r²SCAN+rVV10 potentials and edges of a bulk crystal in our DFT code (11 atoms): 4 s on 16 vCPUs (AMD EPYC).", "HSE06 band edges of a bulk crystal in our DFT code (11 atoms): 17 s on 16 vCPUs (AMD EPYC).", "r²SCAN+rVV10 relaxation of a slab in our DFT code, 5 runs (132 to 228 atoms): 800 to 10,457 s each on 16 vCPUs (AMD EPYC, Intel Xeon).", "r²SCAN+rVV10 single point of a slab in our DFT code, 2 runs (228 atoms): 702 to 1,437 s each on 60 vCPUs (AMD EPYC, Intel Xeon).", "r²SCAN+rVV10 single point of a slab in our DFT code (132 atoms): 603 s on 16 vCPUs (AMD EPYC).", "r²SCAN+rVV10 relaxation of a slab in our DFT code, 2 runs (96 atoms): 109 to 110 s each on 16 vCPUs (Intel Xeon).", "r²SCAN+rVV10 single point of a slab in our DFT code, 2 runs (96 atoms): 72 to 90 s each on 16 vCPUs (Intel Xeon)."]}